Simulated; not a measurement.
{"series": "Ions by the loss of F from RhH₃₋ₙFₙ, in the gas", "what_changes": "the number of H ligands that F replaces, n", "about": "These values are gathered from the members' own records, and the series may have further members that aren't given here. A pair of members is compared in the methods that have both. The methods disagree on it if two put it in opposite orders, each by more than any stated margin, and it's otherwise too close to tell if one is within that margin. Signs are counted likewise. A percentage is null where the mean size is within the margin. Agreement between methods doesn't show that they're right.", "quantities": [{"quantity": "the threshold at 0 K of dissociative attachment, with the electron on what is lost, in eV", "methods_and_checks": ["A threshold is the least energy that an electron has to bring for the parts at rest, with no barrier or resonance calculated, and a negative one means that the step gives out energy. Single points in PySCF, in a triple-zeta basis with diffuse functions (quadruple zeta for CCSD(T)), on ωB97X-D3(BJ) structures, with a shared spin–orbit shift and, unless the value is vertical, zero-point energy. A member may never have been made. Each ion has the lowest form that any start reached. Other isomers weren't searched for, and may lie lower. Thresholds of attachment aren't checked against measurements."], "members": [{"member": "e⁻ + RhH2F → RhH2 + F⁻", "note": "One start of RhH2F rearranged or fell apart, and ended 0.2 eV lower in the search's def2-SVP. The values are for the intact form.", "ωB97M-V": 0.3, "PBE0-D3(BJ)": 0.3, "r²SCAN-D4": 0.52, "B2GP-PLYP-D3(BJ)": 0.25, "CCSD(T)": 0.34}, {"member": "e⁻ + RhHF2 → RhHF + F⁻", "ωB97M-V": 0.5, "PBE0-D3(BJ)": 0.7, "r²SCAN-D4": 1.02, "B2GP-PLYP-D3(BJ)": 0.5, "CCSD(T)": 0.62}, {"member": "e⁻ + RhF3 → RhF2 + F⁻", "ωB97M-V": -0.94, "PBE0-D3(BJ)": -0.7, "r²SCAN-D4": -0.19, "B2GP-PLYP-D3(BJ)": -0.89, "CCSD(T)": -0.83}], "agreement": {"margin": 0.05, "all methods": {"on_each_member's_sign": {"agree": 3, "disagree": 0}, "on_each_pair's_order": {"agree": 3, "disagree": 0}}, "PBE0-D3(BJ) against ωB97M-V": {"on_each_member's_sign": {"agree": 3, "disagree": 0}, "on_each_pair's_order": {"agree": 3, "disagree": 0}, "mean_difference": 0.147, "mean_absolute_difference_as_percent_of_the_mean_size": 25.3, "mean_absolute_difference_in_changes_between_members_as_percent_of_their_mean_size": 16.7}, "r²SCAN-D4 against ωB97M-V": {"on_each_member's_sign": {"agree": 3, "disagree": 0}, "on_each_pair's_order": {"agree": 3, "disagree": 0}, "mean_difference": 0.497, "mean_absolute_difference_as_percent_of_the_mean_size": 85.6, "mean_absolute_difference_in_changes_between_members_as_percent_of_their_mean_size": 36.8}, "B2GP-PLYP-D3(BJ) against ωB97M-V": {"on_each_member's_sign": {"agree": 3, "disagree": 0}, "on_each_pair's_order": {"agree": 3, "disagree": 0}, "mean_difference": 0.0, "mean_absolute_difference_as_percent_of_the_mean_size": 5.7, "mean_absolute_difference_in_changes_between_members_as_percent_of_their_mean_size": 6.9}, "CCSD(T) against ωB97M-V": {"on_each_member's_sign": {"agree": 3, "disagree": 0}, "on_each_pair's_order": {"agree": 3, "disagree": 0}, "mean_difference": 0.09, "mean_absolute_difference_as_percent_of_the_mean_size": 15.5, "mean_absolute_difference_in_changes_between_members_as_percent_of_their_mean_size": 5.6}}}]}